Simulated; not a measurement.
{"title": "Diffusion of Li through Ti₅Si₃, as an interstitial", "series": ["Guests in Ti₅Si₃, between the sites", "Li in silicides, between the sites"], "method": "Plane-wave PAW DFT in our DFT code, in a neutral periodic cell of the ideal crystal, of fixed size, at 0 K, with no zero-point energy or spin–orbit coupling. The learned potential PET-OMat-S 1.0 proposed starting structures, and gives none of the values. r²SCAN relaxed them with quicker settings: a 2×2×2 k-mesh, a smearing of 0.2 eV, coarser grids, larger cores for a host's late metals, and plane waves that fade out around 390 eV. r²SCAN's energies are single points at those structures, on a 5×5×5 mesh (interpolated from a coarser one) with that cutoff at 390 eV and a search for lower electronic and magnetic states, and are extrapolated from a smearing of 0.1 eV to none. PBEsol, RPBE and optB86b-vdW gave single points on the coarse mesh, with spin only where r²SCAN has moments and with those structures stretched to each one's own lattice, and take r²SCAN's correction for the mesh.", "search": "The potential found 5 forms and tried 26 paths between them. r²SCAN then made 10 relaxations, screened the saddles that could matter by single points, and made 3 climbing-image elastic bands, from bent starts. No saddle's vibrations were calculated. The search lets the guest push out a host atom that stays near, but adds no other defect to the ideal crystal. This is diffusion through the perfect lattice, while in a real film grain boundaries are often much faster.", "definitions": "The migration barrier is the highest saddle of the lowest path found on which the guest can travel without end, over the defect's lowest form. The highest saddle over the guest's own element is the solution energy plus the barrier. The guest comes from body-centred cubic Li. A relaxation volume is by how much the defect would swell the crystal at a fixed shape (which the bulk modulus also assumes), and directions are on the conventional cell's three axes.", "known_errors": "Interstitials' barriers in compounds haven't been checked against measurements. In tests, a final mesh 1.6 times as dense moved 9 barriers by 0.01 eV on average (0.4% of their size, and 0.03 eV at most), and 21 vacancies' formation energies by 0.03 eV on average (1.4% of their size, and 0.13 eV at most). Cells of twice the size moved 14 barriers by 0.09 eV on average (3.0% of their size, and 0.39 eV at most), and 12 vacancies' formation energies by 0.07 eV on average (2.3% of their size, and 0.29 eV at most). VASP in our DFT code's place moved 7 barriers by 0.01 eV on average (0.3% of their size, and 0.02 eV at most), and 4 vacancies' formation energies by 0.01 eV on average (0.3% of their size, and 0.02 eV at most). The search can miss a lower path or form. Of 53 routes that a test searched again, twice as hard and with other potentials, 4 ended with a saddle or a resting form over 0.1 eV lower, and 2 with one that much higher, by up to 23% of the barrier. ", "host": {"name": "Ti₅Si₃", "structure": "Mn₅Si₃ type", "space_group": "P6_3/mcm (193)", "r²SCAN lattice constants, Å": [7.444, 7.444, 5.113], "r²SCAN bulk modulus, GPa": 148, "supercell": "144 sites, at least 12.89 Å from their images", "formation energy, eV per atom": {"r²SCAN": -0.81, "PBEsol": -0.84, "RPBE": -0.75, "optB86b-vdW": -0.78}, "r²SCAN chemical potentials, in eV from the pure elements'": {"Ti-rich": {"Ti": 0.0, "Si": -2.17}, "Si-rich": {"Ti": -1.3, "Si": 0.0}}}, "values": {"migration barrier, eV": {"r²SCAN": 0.2, "PBEsol": 0.22, "RPBE": 0.28, "optB86b-vdW": 0.23}, "solution energy, eV": {"r²SCAN": 1.98, "PBEsol": 1.88, "RPBE": 1.87, "optB86b-vdW": 1.84}, "highest saddle over the guest's own element, eV": {"r²SCAN": 2.18, "PBEsol": 2.1, "RPBE": 2.15, "optB86b-vdW": 2.07}, "directions": "That barrier is for travel along [0 0 1] or any equivalent.", "migration barrier in all three dimensions, eV": {"r²SCAN": 2.21, "PBEsol": 2.22, "RPBE": 2.13, "optB86b-vdW": 2.19}, "agreement": "r²SCAN, PBEsol, RPBE and optB86b-vdW put the migration barrier from 0.20 to 0.28 eV, a spread of 40% of r²SCAN's value."}, "rates": {"about": "Each is log₁₀ of a rate in s⁻¹, as ν exp(−E/kT) with that functional's energy. ν is 4.8 THz, the frequency in a sine-shaped well of the limiting hop's r²SCAN height, length and mass. That leaves out the entropy and the number of equivalent hops, which can add two or more decades, and an error of 0.1 eV is 0.75 decades at 400 °C. Where the barrier is under a few kT, this law doesn't hold.", "one interstitial's passages over the highest saddle": {"100 °C": {"r²SCAN": 10.0, "PBEsol": 9.7, "RPBE": 8.8, "optB86b-vdW": 9.6}, "400 °C": {"r²SCAN": 11.2, "PBEsol": 11.0, "RPBE": 10.5, "optB86b-vdW": 11.0}, "800 °C": {"r²SCAN": 11.7, "PBEsol": 11.6, "RPBE": 11.3, "optB86b-vdW": 11.6}}}, "the lowest form, in r²SCAN": {"form": "The guest lies off the sites, 2.12 Å from the nearest.", "guest's nearest atoms' distances, Å": {"Ti": [2.38, 2.38, 2.38, 2.55, 2.55, 2.56], "Si": [3.03, 3.03, 3.05]}, "guest's moment, μB": 0.0, "relaxation volume, Å³": 11.4, "atoms around the guest (x y z from it, Å)": "Ti -1.03 1.79 1.17; Ti -1.03 -1.81 1.16; Ti 2.08 -0.01 1.16; Ti -1.96 -0.01 -1.63; Ti 0.99 1.69 -1.63; Ti 0.99 -1.71 -1.63; Si -2.86 -0.01 1.00; Si 1.44 2.47 1.00; Si 1.44 -2.50 1.00; Si -1.44 2.49 -1.49; Si -1.44 -2.51 -1.49; Si 2.90 -0.01 -1.49"}, "the highest saddle, in r²SCAN": {"on a hop in which": "the guest moves 2.56 Å", "guest's nearest atoms' distances, Å": {"Ti": [2.19, 2.19, 2.19]}, "guest's moment, μB": 0.0, "relaxation volume, Å³": 10.8, "atoms around the guest (x y z from it, Å)": "Ti -1.09 1.89 0.00; Ti 2.19 0.00 0.00; Ti -1.09 -1.89 0.00; Si 1.43 2.47 0.00; Si -2.86 0.00 0.00; Si 1.43 -2.48 0.00; Ti 0.93 1.61 -2.55; Ti 0.93 1.61 2.55; Ti 0.93 -1.61 2.55; Ti -1.86 0.00 -2.55; Ti 0.93 -1.61 -2.54; Ti -1.86 0.00 2.55"}, "path": {"about": "Energies here are r²SCAN's with the quicker settings, over form A, which is the lowest with the final ones. These hops can be repeated without end, and each round advances the guest by 2.56 Å along [0 0 1] on average.", "forms": {"A": {"energy, eV": 0.0, "form": "The guest lies off the sites, 2.12 Å from the nearest."}}, "hops": [{"from": "A", "to": "A", "in which": "the guest moves 2.56 Å", "top, eV": 0.21}]}, "run_times": ["r²SCAN relaxation of the perfect supercell, in our DFT code (144 atoms): 132 s on 16 vCPUs (AMD EPYC).", "r²SCAN single points at the full cutoff, on the fine mesh with a search for lower electronic states, and on the coarse mesh, in our DFT code, 4 runs (144 to 145 atoms): 1,320 to 2,518 s each on 32 vCPUs (AMD EPYC, Intel Xeon).", "single points in PBEsol, RPBE, optB86b-vdW, in our DFT code, 2 runs (144 to 145 atoms): 230 to 808 s each on 8 vCPUs (AMD EPYC).", "relaxations of a reference crystal or molecule in each functional, in our DFT code, 8 runs (2 to 16 atoms): 5 to 34 s each on 8 vCPUs (AMD EPYC).", "a search for forms and paths with the learned potential PET-OMat-S 1.0, which only proposes structures (145 atoms): 727 s on 8 vCPUs (AMD EPYC).", "a stretch of the search for the lowest path, which is many r²SCAN relaxations and elastic bands, in our DFT code, 3 runs (145 atoms): 174 to 2,832 s each on 16 vCPUs (AMD EPYC, Intel Xeon)."]}